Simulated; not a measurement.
{"subject": "Diffusion of Cl along the Σ7 (111) twist boundary of Cu (fcc)", "series": ["Solutes and the host's own atoms diffusing along the Σ7 (111) twist boundary of Cu (fcc), in which the moving element changes", "Diffusion of Cl along grain boundaries of Cu (fcc), in which the boundary changes", "Diffusion of Cl along the Σ7 (111) twist boundary of metals, in which the host changes"], "method": "Plane-wave PAW r²SCAN, at a cutoff of 450 eV, with no spin–orbit coupling, zero-point energy, tunnelling or entropy. The periodic cell has 273 sites and one defect, 11.6 Å from its images. Its size is fixed, as are the atoms at its second boundary, 14.6 Å away on one side and 12.5 Å on the other side. The perfect crystal's cell has 108 sites, and meshes that are about as dense. A learned potential proposed the defect's forms and the hops between them, some of several atoms at once, within about 4.5 Å of the boundary. An optimiser of ours then relaxed on r²SCAN's forces the forms that might be lowest, and the forms and saddles of the lowest routes, aiming at 0.03 eV/Å, on 4 k-points and with a Gaussian smearing of 0.25 eV. Those runs had no spin. It passed by those of the host's hops that the potential, corrected by the case's DFT results, put about 0.3 eV or more under their route's top. For some lesser hop it found only a path that stays under the route's top, and no saddle. Hops in which atoms pass from site to site in a ring round the cell were left out. Each relaxed hop was traced from end to end, in steps that move no atom by more than about 1 Å, so a short one may have no points but its ends and its top. No frequencies were calculated. Each energy is a single point on 20 k-points, with a search for lower electronic states, extrapolated from a smearing of 0.15 eV. There the program solves a few k-points and interpolates to the rest, and the search's trials take a coarser mesh. The other methods are such single points on r²SCAN's deciding structures, on 20 k-points, scaled to their own volume of Cu: PBEsol (390 eV, lengths × 0.9964) and RPBE (390 eV, lengths × 1.0269). Lengths, charges and moments are r²SCAN's. A route is a chain of hops that carries Cl on without end, at least partly along the named direction, and its migration barrier is its highest point over that defect's lowest form. A guest and its vacancy or extra atom travel together, within about half the cell's width, so routes on which they part are left out. Each activation energy counts from the lowest state in its own cell, so where the boundary binds the mover it can have a higher one than the crystal and still carry more. An activation energy adds the cost of forming that defect from the lowest state of Cl in the same cell, with the host's atoms taken from or given to the perfect crystal.", "known_errors": "In random cases without a gap, a second search, twice as hard and on another potential, changed the easiest direction's value by 0.03 eV on average (2% of the mean value), and by over 0.1 eV in 4 of 32, and the other direction's by 0.02 eV on average (1% of the mean value), and by over 0.1 eV in 3 of 32. In tests, mostly of metals' grain boundaries, a new search in a cell of about twice the area changed the easiest direction's value by 0.15 eV on average (8% of the mean value), and by over 0.1 eV in 7 of 12, and the other direction's by 0.13 eV on average (6% of the mean value), and by over 0.1 eV in 3 of 11. One ordered boundary or interface at 0 K isn't a real one, which is more disordered and has many routes.", "lab_check": "This sort missed its lab check, of activation energies in metals. Differences between guests in one metal were off by 0.41 eV, or 148% of their measured size. Differences between metals' self-diffusion were off by 0.50 eV, or 54% of their measured size. Most guests' measurements are of the triple product, which includes segregation, and were compared with the route's top over the guest in the perfect crystal. The median of three of our higher-energy boundaries stood for a polycrystal. Each was taken in its easiest direction, though a real polycrystal needs the harder ones too.", "clean_boundary": {"method": "r²SCAN", "crystal": "fcc", "sigma": 7, "disorientation_deg": 38.21, "energy_J_m2": 0.41, "excess_volume_A": 0.11, "work_of_separation_J_m2": 2.73, "roomiest_hole_radius_A": 1.83, "roomiest_hole_radius_in_the_bulk_A": 1.79, "repeat_in_coincidence_cells": 1, "found_by": "A search of 3,445 trials on interatomic potentials, ranked by the learned PET-MAD, varied the grains' slide, the boundary's number of atoms and its repeat, at the crystal's composition. r²SCAN relaxed the lowest candidates, and this is the lowest of those that ended soundly, or the simplest that ties with it. Another form lies within 3% of its energy."}, "in_the_perfect_crystal": [{"defect": "Cl on a site", "searched": {"PET-MAD": {"starts": 5, "forms": 1}, "r²SCAN": {"forms": 1}}, "forms": [{"form": "A", "Cl": {"neighbours_A": {"Cu": [2.6, 2.6, 2.6, 2.61, 2.61, 2.61, 2.61, 2.62, 2.62, 2.62, 2.62, 2.62]}, "next_atom_beyond_those_A": 3.58, "Voronoi_volume_A3": 12.6, "from_the_nearest_Cu_site_A": 0.01, "Bader_charge_e": -0.61}, "over_the_lowest_form_eV": {"r²SCAN": 0.0}}], "lowest_form_over_the_lowest_state_of_Cl_here_eV": {"r²SCAN": 0.0, "PBEsol": 0.0, "RPBE": 0.0}}, {"defect": "Cl in place of Cu, with one Cu vacancy", "searched": {"PET-MAD": {"starts": 20, "forms": 5, "paths": 17}, "r²SCAN": {"forms": 2, "paths": 1, "further_tops_looked_at": 3}}, "forms": [{"form": "A", "Cl": {"neighbours_A": {"Cu": [2.33, 2.33, 2.33, 2.33]}, "next_atom_beyond_those_A": 2.82, "Voronoi_volume_A3": 15.1, "from_the_nearest_Cu_site_A": 1.17, "Bader_charge_e": -0.59}, "emptiest_Cu_site_before_it_was_emptied": {"neighbours_A": {"Cu": [2.53, 2.53, 2.53, 2.53, 2.53, 2.53, 2.53, 2.53, 2.53, 2.53, 2.53, 2.53]}, "next_atom_beyond_those_A": 3.58, "Voronoi_volume_A3": 11.4}, "nearest_atom_to_that_site_now_A": 1.36, "Cl_to_that_A": 1.36, "over_the_lowest_form_eV": {"r²SCAN": 0.0}}, {"form": "B", "Cl": {"neighbours_A": {"Cu": [2.58, 2.58, 2.59, 2.59, 2.6, 2.6, 2.61, 2.62, 2.63, 2.63, 2.67, 2.68]}, "next_atom_beyond_those_A": 3.56, "Voronoi_volume_A3": 12.6, "from_the_nearest_Cu_site_A": 0.04, "Bader_charge_e": -0.61}, "emptiest_Cu_site_before_it_was_emptied": {"neighbours_A": {"Cu": [2.53, 2.53, 2.53, 2.53, 2.53, 2.53, 2.53, 2.53, 2.53, 2.53, 2.53, 2.53]}, "next_atom_beyond_those_A": 3.58, "Voronoi_volume_A3": 11.4}, "nearest_atom_to_that_site_now_A": 2.43, "Cl_to_that_A": 4.42, "over_the_lowest_form_eV": {"r²SCAN": 0.86}}], "lowest_form_over_the_lowest_state_of_Cl_here_eV": {"r²SCAN": 0.28, "PBEsol": 0.47, "RPBE": 0.24}, "main_hops": [{"hop": 1, "between_forms": ["A", "B"], "atoms_that_move_A": [["Cu", 2.44], ["Cl", 1.21]], "Cl_at_the_top": {"neighbours_A": {"Cu": [2.37, 2.4, 2.42, 2.52, 2.59, 2.71, 2.75, 2.82, 2.86, 2.86, 2.94]}, "next_atom_beyond_those_A": 3.04, "Voronoi_volume_A3": 13.3, "Bader_charge_e": -0.6}, "top_over_its_two_ends_eV": {"r²SCAN": [1.16, 0.3]}, "top_over_the_lowest_form_eV": {"r²SCAN": 1.16}}], "lowest_route_in_any_direction": {"hops_in_a_repeat": 7, "repeat_A": 2.53, "highest_hop": 1, "migration_barrier_eV": {"r²SCAN": 1.16, "PBEsol": 1.12, "RPBE": 1.01}}}, {"defect": "Cl as an interstitial, or on a site beside an interstitial Cu atom", "not_calculated": "The learned potential put this defect's forms, and any routes that it found, over 1 eV above another's."}], "at_the_boundary": [{"defect": "Cl on a site", "searched": {"PET-MAD": {"starts": 44, "forms": 28}, "r²SCAN": {"forms": 6}}, "forms": [{"form": "A", "Cl": {"height_A": 1.13, "neighbours_A": {"Cu": [2.35, 2.54, 2.56, 2.56, 2.58, 2.61, 2.61, 2.65, 2.71, 2.75]}, "next_atom_beyond_those_A": 3.2, "Voronoi_volume_A3": 13.1, "from_the_nearest_Cu_site_A": 0.11, "Bader_charge_e": -0.6}, "over_the_lowest_form_eV": {"r²SCAN": 0.0}}, {"form": "B", "Cl": {"height_A": 1.14, "neighbours_A": {"Cu": [2.35, 2.53, 2.55, 2.57, 2.58, 2.6, 2.62, 2.64, 2.72, 2.75]}, "next_atom_beyond_those_A": 3.2, "Voronoi_volume_A3": 13.1, "from_the_nearest_Cu_site_A": 0.13, "Bader_charge_e": -0.6}, "over_the_lowest_form_eV": {"r²SCAN": 0.0}}, {"form": "C", "Cl": {"height_A": 1.12, "neighbours_A": {"Cu": [2.35, 2.53, 2.54, 2.54, 2.59, 2.6, 2.62, 2.66, 2.71, 2.78]}, "next_atom_beyond_those_A": 3.14, "Voronoi_volume_A3": 13.1, "from_the_nearest_Cu_site_A": 0.14, "Bader_charge_e": -0.6}, "over_the_lowest_form_eV": {"r²SCAN": 0.05}}], "lowest_form_over_the_lowest_state_of_Cl_here_eV": {"r²SCAN": 0.0, "PBEsol": 0.0, "RPBE": 0.0}}, {"defect": "Cl in place of Cu, with one Cu vacancy", "searched": {"PET-MAD": {"starts": 326, "forms": 178, "paths": 492}, "r²SCAN": {"forms": 38, "paths": 15, "further_tops_looked_at": 30}}, "forms": [{"form": "A", "Cl": {"height_A": 0.94, "neighbours_A": {"Cu": [2.35, 2.38, 2.39, 2.41, 2.43]}, "next_atom_beyond_those_A": 2.96, "Voronoi_volume_A3": 15.0, "from_the_nearest_Cu_site_A": 1.19, "Bader_charge_e": -0.6}, "emptiest_Cu_site_before_it_was_emptied": {"height_A": 1.12, "neighbours_A": {"Cu": [2.35, 2.46, 2.48, 2.5, 2.5, 2.54, 2.54, 2.54, 2.57, 2.59]}, "next_atom_beyond_those_A": 2.89, "Voronoi_volume_A3": 11.8}, "nearest_atom_to_that_site_now_A": 1.38, "Cl_to_that_A": 1.38, "over_the_lowest_form_eV": {"r²SCAN": 0.0}}, {"form": "B", "Cl": {"height_A": 0.94, "neighbours_A": {"Cu": [2.35, 2.36, 2.39, 2.41, 2.45]}, "next_atom_beyond_those_A": 2.95, "Voronoi_volume_A3": 15.0, "from_the_nearest_Cu_site_A": 1.2, "Bader_charge_e": -0.6}, "emptiest_Cu_site_before_it_was_emptied": {"height_A": 1.13, "neighbours_A": {"Cu": [2.35, 2.48, 2.48, 2.49, 2.49, 2.53, 2.54, 2.55, 2.57, 2.58]}, "next_atom_beyond_those_A": 2.97, "Voronoi_volume_A3": 11.9}, "nearest_atom_to_that_site_now_A": 1.38, "Cl_to_that_A": 1.38, "over_the_lowest_form_eV": {"r²SCAN": 0.01}}, {"form": "C", "Cl": {"height_A": 0.94, "neighbours_A": {"Cu": [2.34, 2.36, 2.39, 2.41, 2.46]}, "next_atom_beyond_those_A": 2.95, "Voronoi_volume_A3": 15.0, "from_the_nearest_Cu_site_A": 1.14, "Bader_charge_e": -0.6}, "emptiest_Cu_site_before_it_was_emptied": {"height_A": 1.11, "neighbours_A": {"Cu": [2.35, 2.47, 2.47, 2.49, 2.5, 2.54, 2.54, 2.55, 2.57, 2.59, 2.84]}, "next_atom_beyond_those_A": 3.13, "Voronoi_volume_A3": 11.8}, "nearest_atom_to_that_site_now_A": 1.43, "Cl_to_that_A": 1.43, "over_the_lowest_form_eV": {"r²SCAN": 0.04}}, {"form": "D", "Cl": {"height_A": 0.91, "neighbours_A": {"Cu": [2.34, 2.36, 2.37, 2.42, 2.61, 2.62]}, "next_atom_beyond_those_A": 2.98, "Voronoi_volume_A3": 15.0, "from_the_nearest_Cu_site_A": 1.21, "Bader_charge_e": -0.6}, "emptiest_Cu_site_before_it_was_emptied": {"height_A": 1.12, "neighbours_A": {"Cu": [2.35, 2.46, 2.48, 2.5, 2.5, 2.54, 2.54, 2.54, 2.57, 2.59]}, "next_atom_beyond_those_A": 2.89, "Voronoi_volume_A3": 11.8}, "nearest_atom_to_that_site_now_A": 1.43, "Cl_to_that_A": 1.43, "over_the_lowest_form_eV": {"r²SCAN": 0.33}}, {"form": "E", "Cl": {"height_A": 0.97, "neighbours_A": {"Cu": [2.31, 2.31, 2.39, 2.39]}, "next_atom_beyond_those_A": 2.74, "Voronoi_volume_A3": 15.3, "from_the_nearest_Cu_site_A": 0.9, "Bader_charge_e": -0.59}, "emptiest_Cu_site_before_it_was_emptied": {"height_A": 1.07, "neighbours_A": {"Cu": [2.42, 2.47, 2.47, 2.49, 2.52, 2.55, 2.55, 2.56, 2.56, 2.57, 2.59]}, "next_atom_beyond_those_A": 2.98, "Voronoi_volume_A3": 11.7}, "nearest_atom_to_that_site_now_A": 1.67, "Cl_to_that_A": 1.67, "over_the_lowest_form_eV": {"r²SCAN": 0.57}}], "lowest_form_over_the_lowest_state_of_Cl_here_eV": {"r²SCAN": 0.08, "PBEsol": 0.23, "RPBE": 0.05}, "main_hops": [{"hop": 1, "between_forms": ["one that isn't listed", "one that isn't listed"], "atoms_that_move_A": [["Cu", 2.77], ["Cl", 0.88]], "Cl_at_the_top": {"height_A": 0.9, "neighbours_A": {"Cu": [2.3, 2.34, 2.36, 2.48, 2.56, 2.73, 2.76, 2.87]}, "next_atom_beyond_those_A": 2.9, "Voronoi_volume_A3": 13.4, "Bader_charge_e": -0.62}, "top_over_the_lowest_form_eV": {"r²SCAN": 1.23}}, {"hop": 2, "between_forms": ["one that isn't listed", "one that isn't listed"], "atoms_that_move_A": [["Cu", 2.77], ["Cl", 0.87]], "Cl_at_the_top": {"height_A": 0.91, "neighbours_A": {"Cu": [2.29, 2.35, 2.36, 2.49, 2.55, 2.75, 2.76, 2.88, 2.9]}, "next_atom_beyond_those_A": 3.04, "Voronoi_volume_A3": 13.4, "Bader_charge_e": -0.62}, "top_over_the_lowest_form_eV": {"r²SCAN": 1.24}}, {"hop": 3, "between_forms": ["one that isn't listed", "one that isn't listed"], "atoms_that_move_A": [["Cu", 3.0], ["Cl", 1.38]], "Cl_at_the_top": {"height_A": 0.99, "neighbours_A": {"Cu": [2.24, 2.41, 2.48, 2.6, 2.64, 2.71, 2.77, 2.77, 2.84, 2.85, 2.88]}, "next_atom_beyond_those_A": 3.4, "Voronoi_volume_A3": 13.4, "Bader_charge_e": -0.61}, "top_over_the_lowest_form_eV": {"r²SCAN": 1.29}}, {"hop": 4, "between_forms": ["D", "E"], "atoms_that_move_A": [["Cu", 2.7], ["Cl", 1.59]], "Cl_at_the_top": {"height_A": 0.99, "neighbours_A": {"Cu": [2.23, 2.45, 2.46, 2.5, 2.63, 2.69, 2.73, 2.75, 2.8, 2.91]}, "next_atom_beyond_those_A": 2.99, "Voronoi_volume_A3": 13.2, "Bader_charge_e": -0.61}, "top_over_its_two_ends_eV": {"r²SCAN": [0.96, 0.73]}, "top_over_the_lowest_form_eV": {"r²SCAN": 1.29}}], "lowest_route_along_[3-2-1]": {"hops_in_a_repeat": 20, "repeat_A": {"[3-2-1]": 3.34, "[14-5]": 5.79}, "highest_hop": 4, "migration_barrier_eV": {"r²SCAN": 1.29, "PBEsol": 1.27, "RPBE": 1.12}}, "lowest_route_along_[14-5]": {"hops_in_a_repeat": 20, "repeat_A": {"[3-2-1]": 3.34, "[14-5]": 5.79}, "highest_hop": 4, "migration_barrier_eV": {"r²SCAN": 1.29, "PBEsol": 1.27, "RPBE": 1.12}}}, {"defect": "Cl as an interstitial, or on a site beside an interstitial Cu atom", "searched": {"PET-MAD": {"starts": 307, "forms": 118, "paths": 731}, "r²SCAN": {"forms": 7, "paths": 5, "further_tops_looked_at": 20}}, "forms": [{"form": "A", "Cl": {"height_A": 0.01, "neighbours_A": {"Cu": [2.19, 2.19, 2.19, 2.2, 2.2, 2.2]}, "next_atom_beyond_those_A": 3.13, "Voronoi_volume_A3": 10.7, "from_the_nearest_Cu_site_A": 1.81, "Bader_charge_e": -0.66}, "over_the_lowest_form_eV": {"r²SCAN": 0.0}}, {"form": "B", "Cl": {"height_A": 1.59, "neighbours_A": {"Cu": [2.14, 2.21, 2.22, 2.26, 2.3, 2.5]}, "next_atom_beyond_those_A": 2.73, "Voronoi_volume_A3": 11.2, "from_the_nearest_Cu_site_A": 1.36, "Bader_charge_e": -0.65}, "host_atoms_well_off_their_sites": 1, "over_the_lowest_form_eV": {"r²SCAN": 0.32}}, {"form": "C", "Cl": {"height_A": 1.51, "neighbours_A": {"Cu": [2.14, 2.16, 2.24, 2.25, 2.38, 2.6, 2.64]}, "next_atom_beyond_those_A": 2.96, "Voronoi_volume_A3": 11.3, "from_the_nearest_Cu_site_A": 0.99, "Bader_charge_e": -0.65}, "Cu_atom_farthest_off_a_site": {"height_A": 0.61, "neighbours_A": {"Cl": [2.14], "Cu": [2.23, 2.3, 2.31, 2.41, 2.41, 2.49, 2.62]}, "next_atom_beyond_those_A": 2.94, "Voronoi_volume_A3": 11.0, "from_the_nearest_Cu_site_A": 1.18}, "Cl_to_that_A": 2.14, "host_atoms_well_off_their_sites": 2, "over_the_lowest_form_eV": {"r²SCAN": 0.57}}], "lowest_form_over_the_lowest_state_of_Cl_here_eV": {"r²SCAN": 1.68, "PBEsol": 1.67, "RPBE": 1.51}, "main_hops": [{"hop": 1, "between_forms": ["one that isn't listed", "C"], "atoms_that_move_A": [["Cl", 2.12], ["Cu", 1.03], ["Cu", 0.84]], "Cl_at_the_top": {"height_A": 1.5, "neighbours_A": {"Cu": [2.15, 2.17, 2.21, 2.3, 2.31]}, "next_atom_beyond_those_A": 2.57, "Voronoi_volume_A3": 11.3, "Bader_charge_e": -0.65}, "top_over_the_lowest_form_eV": {"r²SCAN": 0.57}}, {"hop": 2, "between_forms": ["B", "C"], "atoms_that_move_A": [["Cl", 2.58], ["Cu", 1.28], ["Cu", 0.92], ["Cu", 0.9], ["Cu", 0.81]], "Cl_at_the_top": {"height_A": 1.36, "neighbours_A": {"Cu": [2.13, 2.14, 2.18, 2.25]}, "next_atom_beyond_those_A": 2.58, "Voronoi_volume_A3": 11.9, "Bader_charge_e": -0.6}, "top_over_its_two_ends_eV": {"r²SCAN": [0.29, 0.04]}, "top_over_the_lowest_form_eV": {"r²SCAN": 0.61}}], "lowest_route_along_[3-2-1]": {"hops_in_a_repeat": 4, "repeat_A": {"[3-2-1]": 3.34, "[14-5]": 5.79}, "highest_hop": 2, "migration_barrier_eV": {"r²SCAN": 0.61, "PBEsol": 0.64, "RPBE": 0.49}}, "lowest_route_along_[14-5]": {"hops_in_a_repeat": 4, "repeat_A": {"[3-2-1]": 3.34, "[14-5]": 5.79}, "highest_hop": 2, "migration_barrier_eV": {"r²SCAN": 0.61, "PBEsol": 0.64, "RPBE": 0.49}}}], "result": {"in the perfect crystal": {"carried_in_r²SCAN_by": "Cl in place of Cu, with one Cu vacancy", "activation_energy_eV": {"r²SCAN": 1.44, "PBEsol": 1.6, "RPBE": 1.24}}, "along [3-2-1]": {"carried_in_r²SCAN_by": "Cl in place of Cu, with one Cu vacancy", "activation_energy_eV": {"r²SCAN": 1.37, "PBEsol": 1.5, "RPBE": 1.17}}, "along [14-5]": {"carried_in_r²SCAN_by": "Cl in place of Cu, with one Cu vacancy", "activation_energy_eV": {"r²SCAN": 1.37, "PBEsol": 1.5, "RPBE": 1.17}}, "segregation_energy_eV_negative_if_bound": {"r²SCAN": -0.6, "PBEsol": -0.56, "RPBE": -0.5}, "easiest_top_over_the_lowest_state_in_the_perfect_crystal_eV": {"r²SCAN": 0.77, "PBEsol": 0.94, "RPBE": 0.67}, "easiest_direction_less_the_perfect_crystal_eV": {"r²SCAN": -0.07, "PBEsol": -0.1, "RPBE": -0.07}, "agreement": "The methods agree on the sign. In r²SCAN, PBEsol and RPBE the activation energy is lower along the boundary. They span 0.03 eV, or 30% of the largest.", "with_the_segregation_energy_counted": {"about": "That difference plus the segregation energy is the change in the activation energy of the flux of Cl, while it's dilute and in equilibrium with the perfect crystal. A strongly bound one soon fills its sites, and then gains less.", "easiest_direction_less_the_perfect_crystal_eV": {"r²SCAN": -0.67, "PBEsol": -0.66, "RPBE": -0.57}, "agreement": "The methods agree on the sign. In r²SCAN, PBEsol and RPBE that flux has a lower activation energy along the boundary. They span 0.10 eV, or 15% of the largest."}, "log10_rates": {"about": "The common logarithm of (kT/h) exp(−E/kT), per second, with that activation energy as E. The prefactor is assumed, and entropies and correlation are left out, so it may be off by a few powers of ten.", "at_100_C": {"easiest direction": {"r²SCAN": -5.6, "PBEsol": -7.4, "RPBE": -2.9, "spread": 4.5}, "perfect crystal": {"r²SCAN": -6.6, "PBEsol": -8.7, "RPBE": -3.9, "spread": 4.8}}, "at_400_C": {"easiest direction": {"r²SCAN": 2.9, "PBEsol": 1.9, "RPBE": 4.4, "spread": 2.5}, "perfect crystal": {"r²SCAN": 2.4, "PBEsol": 1.2, "RPBE": 3.9, "spread": 2.7}}}}, "structures": {"of": "Cl in place of Cu, with one Cu vacancy, at the boundary, relaxed in r²SCAN", "cell_A": [[10.0342, 5.7932, 0.0], [-10.0342, 5.7932, 0.0], [0.9193, 1.8469, 27.0566]], "boundary_at_z_A": 13.53, "symbols": "Cu Cu Cu Cu Cu Cu Cu Cu Cu Cu Cu Cu Cu Cu Cu Cu Cu Cu Cu Cu Cu Cu Cu Cu Cu Cu Cu Cu Cu Cu Cu Cu Cu Cu Cu Cu Cu Cu Cu Cu Cu Cu Cu Cu Cu Cu Cu Cu Cu Cu Cu Cu Cu Cu Cu Cu Cu Cu Cu Cu Cu Cu Cu Cu Cu Cu Cu Cu Cu Cu Cu Cu Cu Cu Cu Cu Cu Cu Cu Cu Cu Cu Cu Cu Cu Cu Cu Cu Cu Cu Cu Cu Cu Cu Cu Cu Cu Cu Cu Cu Cu Cu Cu Cu Cu Cu Cu Cu Cu Cu Cu Cu Cu Cu Cu Cu Cu Cu Cu Cu Cu Cu Cu Cu Cu Cu Cu Cu Cu Cu Cu Cu Cu Cu Cu Cu Cu Cu Cu Cu Cu Cu Cu Cu Cu Cu Cu Cu Cu Cu Cu Cu Cu Cu Cu Cu Cu Cu Cu Cu Cu Cu Cu Cu Cu Cu Cu Cu Cu Cu Cu Cu Cu Cu Cu Cu Cu Cu Cu Cu Cu Cu Cu Cu Cu Cu Cu Cu Cu Cu Cu Cu Cu Cu Cu Cu Cu Cu Cu Cu Cu Cu Cu Cu Cu Cu Cu Cu Cu Cu Cu Cu Cu Cu Cu Cu Cu Cu Cu Cu Cu Cu Cu Cu Cu Cu Cu Cu Cu Cu Cu Cu Cu Cu Cu Cu Cu Cu Cu Cu Cu Cu Cu Cu Cu Cu Cu Cu Cu Cu Cu Cu Cu Cu Cu Cu Cu Cu Cu Cu Cu Cu Cu Cu Cu Cu Cu Cu Cu Cu Cu Cl", "lowest_form_A": [[2.63, 9.51, 0.02], [-1.21, 6.23, 0.03], [-1.62, 8.68, 0.04], [0.7, 7.83, 0.04], [3.05, 7.07, 0.09], [0.29, 10.39, 0.09], [4.54, 11.11, 0.11], [2.14, 7.75, 24.89], [0.64, 11.78, 24.91], [4.57, 8.46, 24.91], [4.97, 11.02, 24.96], [2.66, 10.17, 24.96], [3.07, 12.63, 24.96], [0.22, 9.35, 24.98], [5.98, 3.72, 0.02], [2.14, 0.43, 0.03], [1.72, 2.89, 0.04], [4.04, 2.04, 0.04], [6.39, 1.28, 0.09], [3.64, 4.6, 0.09], [7.89, 5.32, 0.11], [5.48, 1.95, 24.89], [3.98, 5.99, 24.91], [7.92, 2.67, 24.91], [8.32, 5.23, 24.96], [6.0, 4.37, 24.96], [6.42, 6.84, 24.96], [3.56, 3.55, 24.98], [9.32, 9.51, 0.02], [5.48, 6.23, 0.03], [5.07, 8.68, 0.04], [7.38, 7.83, 0.04], [9.74, 7.07, 0.09], [6.98, 10.39, 0.09], [11.24, 11.11, 0.11], [8.83, 7.75, 24.89], [7.33, 11.78, 24.91], [11.26, 8.46, 24.91], [11.66, 11.02, 24.96], [9.34, 10.17, 24.96], [9.76, 12.63, 24.96], [6.91, 9.35, 24.98], [1.21, 9.23, 2.11], [3.6, 8.42, 2.11], [3.1, 10.89, 2.12], [-0.7, 7.58, 2.12], [-2.62, 5.94, 2.13], [1.68, 6.75, 2.13], [5.52, 10.06, 2.14], [1.69, 10.61, 4.18], [2.17, 8.13, 4.18], [-2.13, 7.31, 4.18], [4.08, 9.79, 4.19], [0.26, 6.47, 4.18], [-0.21, 8.95, 4.18], [5.99, 11.44, 4.2], [2.18, 11.98, 6.25], [2.65, 9.5, 6.25], [3.13, 7.02, 6.25], [-1.65, 8.68, 6.24], [0.27, 10.33, 6.25], [0.74, 7.84, 6.24], [4.57, 11.16, 6.26], [0.75, 11.7, 8.32], [3.14, 10.88, 8.32], [3.61, 8.39, 8.31], [5.53, 10.04, 8.32], [-0.69, 7.56, 8.3], [1.22, 9.21, 8.3], [1.71, 6.74, 8.31], [-2.14, 7.28, 10.36], [1.72, 10.56, 10.35], [6.0, 11.4, 10.38], [4.09, 9.77, 10.39], [3.64, 12.24, 10.4], [-0.22, 8.91, 10.37], [2.18, 8.11, 10.39], [3.14, 6.94, 12.4], [0.27, 10.13, 12.44], [2.7, 9.46, 12.45], [-1.72, 8.65, 12.46], [4.58, 11.13, 12.48], [0.76, 7.8, 12.48], [4.02, 9.89, 14.56], [1.59, 9.08, 14.58], [4.52, 12.41, 14.6], [-0.72, 8.21, 14.6], [-0.38, 10.72, 14.68], [3.57, 7.47, 14.65], [2.15, 11.52, 14.56], [-1.26, 9.61, 16.69], [3.05, 8.81, 16.68], [3.54, 11.29, 16.64], [0.67, 7.98, 16.69], [5.93, 12.12, 16.69], [-1.71, 7.14, 16.7], [1.14, 10.46, 16.66], [4.5, 8.52, 18.74], [4.97, 11.01, 18.73], [2.11, 7.7, 18.75], [2.58, 10.18, 18.73], [3.06, 12.65, 18.73], [0.2, 9.35, 18.74], [0.67, 11.83, 18.73], [3.55, 7.41, 20.81], [4.03, 9.9, 20.8], [4.5, 12.38, 20.8], [1.64, 9.07, 20.81], [2.11, 11.55, 20.8], [-0.76, 8.24, 20.81], [-0.27, 10.72, 20.81], [3.09, 8.8, 22.86], [5.93, 12.1, 22.86], [1.64, 12.91, 22.86], [3.55, 11.28, 22.87], [0.68, 7.96, 22.88], [1.17, 10.43, 22.88], [-1.21, 9.63, 22.89], [4.56, 3.43, 2.11], [6.95, 2.63, 2.11], [6.45, 5.1, 2.12], [2.64, 1.78, 2.12], [0.73, 0.15, 2.13], [5.02, 0.96, 2.13], [8.86, 4.26, 2.13], [5.03, 4.82, 4.18], [5.52, 2.34, 4.18], [1.22, 1.51, 4.19], [7.43, 4.0, 4.18], [3.6, 0.68, 4.19], [3.13, 3.16, 4.19], [9.34, 5.64, 4.19], [5.52, 6.19, 6.24], [6.0, 3.71, 6.24], [6.48, 1.23, 6.25], [1.7, 2.88, 6.25], [3.61, 4.53, 6.24], [4.09, 2.05, 6.25], [7.91, 5.37, 6.25], [4.1, 5.91, 8.3], [6.49, 5.09, 8.31], [6.96, 2.61, 8.31], [8.87, 4.25, 8.3], [2.68, 1.77, 8.32], [4.58, 3.43, 8.31], [5.06, 0.95, 8.32], [1.25, 1.52, 10.31], [5.08, 4.82, 10.36], [9.35, 5.61, 10.36], [7.45, 3.98, 10.38], [7.01, 6.47, 10.39], [3.16, 3.14, 10.38], [5.52, 2.33, 10.39], [5.59, 6.26, 12.4], [6.43, 1.14, 12.42], [3.74, 4.51, 12.42], [6.04, 3.72, 12.46], [1.76, 3.04, 12.46], [7.96, 5.35, 12.48], [4.1, 2.05, 12.49], [7.34, 4.1, 14.58], [4.93, 3.28, 14.59], [7.78, 6.58, 14.62], [2.63, 2.48, 14.66], [2.99, 4.99, 14.62], [6.94, 1.68, 14.65], [5.39, 5.7, 14.67], [2.09, 3.84, 16.68], [6.39, 3.02, 16.68], [6.88, 5.48, 16.69], [4.02, 2.17, 16.69], [9.26, 6.32, 16.68], [1.62, 1.34, 16.64], [4.47, 4.65, 16.7], [7.84, 2.73, 18.75], [8.32, 5.21, 18.75], [5.45, 1.9, 18.75], [5.93, 4.38, 18.75], [6.41, 6.86, 18.75], [3.53, 3.55, 18.75], [4.02, 6.04, 18.75], [6.89, 1.62, 20.81], [7.38, 4.11, 20.81], [7.84, 6.59, 20.81], [4.98, 3.27, 20.82], [5.46, 5.75, 20.82], [2.59, 2.44, 20.81], [3.07, 4.93, 20.82], [6.44, 3.0, 22.86], [9.28, 6.31, 22.86], [4.99, 7.12, 22.87], [6.9, 5.48, 22.88], [4.02, 2.17, 22.88], [4.52, 4.64, 22.89], [2.13, 3.83, 22.89], [7.9, 9.23, 2.11], [10.29, 8.42, 2.11], [9.79, 10.89, 2.12], [5.99, 7.58, 2.12], [4.07, 5.94, 2.13], [8.36, 6.75, 2.13], [12.21, 10.06, 2.13], [8.38, 10.61, 4.18], [8.86, 8.13, 4.18], [4.56, 7.3, 4.18], [10.77, 9.78, 4.18], [6.95, 6.47, 4.19], [6.48, 8.95, 4.19], [12.68, 11.44, 4.19], [8.86, 11.98, 6.24], [9.35, 9.5, 6.25], [9.82, 7.02, 6.25], [5.04, 8.67, 6.25], [6.95, 10.33, 6.25], [7.44, 7.84, 6.25], [11.26, 11.16, 6.25], [7.43, 11.7, 8.31], [9.83, 10.88, 8.3], [10.3, 8.4, 8.31], [12.22, 10.05, 8.31], [6.01, 7.56, 8.31], [7.91, 9.22, 8.31], [8.41, 6.74, 8.32], [4.58, 7.29, 10.36], [8.4, 10.6, 10.36], [12.71, 11.41, 10.36], [10.78, 9.78, 10.37], [10.32, 12.25, 10.37], [6.49, 8.92, 10.39], [8.88, 8.12, 10.4], [8.87, 12.04, 12.38], [10.16, 7.47, 14.61], [7.03, 10.27, 12.43], [9.38, 9.55, 12.46], [5.01, 8.68, 12.45], [11.28, 11.17, 12.47], [7.49, 7.84, 12.49], [10.69, 9.89, 14.58], [8.24, 9.09, 14.58], [11.19, 12.4, 14.62], [5.95, 8.21, 14.6], [6.35, 10.79, 14.63], [8.77, 11.51, 14.67], [5.44, 9.62, 16.66], [9.73, 8.81, 16.65], [10.23, 11.28, 16.68], [7.35, 7.97, 16.68], [12.61, 12.12, 16.69], [4.97, 7.14, 16.7], [7.82, 10.45, 16.69], [11.18, 8.52, 18.73], [11.67, 11.0, 18.75], [8.8, 7.7, 18.74], [9.28, 10.17, 18.74], [9.76, 12.66, 18.75], [6.88, 9.35, 18.75], [7.36, 11.83, 18.76], [10.24, 7.41, 20.8], [10.72, 9.9, 20.8], [11.19, 12.38, 20.81], [8.32, 9.07, 20.81], [8.8, 11.54, 20.81], [5.93, 8.24, 20.82], [6.41, 10.72, 20.81], [9.78, 8.8, 22.86], [12.63, 12.1, 22.86], [8.33, 12.91, 22.87], [10.24, 11.27, 22.88], [7.36, 7.96, 22.88], [7.86, 10.43, 22.88], [5.47, 9.63, 22.89], [1.0, 12.36, 12.59]], "top_of_the_easiest_route_A": [[2.63, 9.51, 0.02], [-1.21, 6.23, 0.03], [-1.62, 8.68, 0.04], [0.7, 7.83, 0.04], [3.05, 7.07, 0.09], [0.29, 10.39, 0.09], [4.54, 11.11, 0.11], [2.14, 7.75, 24.89], [0.64, 11.78, 24.91], [4.57, 8.46, 24.91], [4.97, 11.02, 24.96], [2.66, 10.17, 24.96], [3.07, 12.63, 24.96], [0.22, 9.35, 24.98], [5.98, 3.72, 0.02], [2.14, 0.43, 0.03], [1.72, 2.89, 0.04], [4.04, 2.04, 0.04], [6.39, 1.28, 0.09], [3.64, 4.6, 0.09], [7.89, 5.32, 0.11], [5.48, 1.95, 24.89], [3.98, 5.99, 24.91], [7.92, 2.67, 24.91], [8.32, 5.23, 24.96], [6.0, 4.37, 24.96], [6.42, 6.84, 24.96], [3.56, 3.55, 24.98], [9.32, 9.51, 0.02], [5.48, 6.23, 0.03], [5.07, 8.68, 0.04], [7.38, 7.83, 0.04], [9.74, 7.07, 0.09], [6.98, 10.39, 0.09], [11.24, 11.11, 0.11], [8.83, 7.75, 24.89], [7.33, 11.78, 24.91], [11.26, 8.46, 24.91], [11.66, 11.02, 24.96], [9.34, 10.17, 24.96], [9.76, 12.63, 24.96], [6.91, 9.35, 24.98], [1.23, 9.26, 2.11], [3.62, 8.45, 2.11], [3.12, 10.92, 2.11], [-0.69, 7.61, 2.12], [-2.6, 5.97, 2.13], [1.69, 6.78, 2.13], [5.54, 10.09, 2.13], [1.72, 10.67, 4.17], [2.21, 8.18, 4.17], [-2.1, 7.36, 4.18], [4.11, 9.85, 4.17], [0.29, 6.53, 4.18], [-0.18, 9.01, 4.18], [6.02, 11.5, 4.19], [2.22, 12.08, 6.24], [2.7, 9.59, 6.22], [3.18, 7.11, 6.25], [-1.6, 8.75, 6.25], [0.3, 10.42, 6.23], [0.79, 7.93, 6.24], [4.61, 11.25, 6.24], [0.79, 11.83, 8.27], [3.2, 11.0, 8.29], [3.7, 8.52, 8.27], [5.61, 10.17, 8.28], [-0.6, 7.67, 8.31], [1.27, 9.35, 8.26], [1.77, 6.84, 8.3], [-1.99, 7.42, 10.38], [1.77, 10.78, 10.29], [6.12, 11.57, 10.35], [4.22, 9.95, 10.31], [3.71, 12.4, 10.39], [-0.12, 9.06, 10.37], [2.27, 8.27, 10.21], [2.31, 12.2, 12.46], [0.38, 10.52, 12.37], [-1.54, 8.88, 12.46], [4.81, 11.35, 12.44], [2.03, 7.31, 12.46], [3.95, 9.76, 14.62], [1.48, 8.9, 14.65], [4.38, 12.27, 14.61], [-0.85, 8.05, 14.61], [-0.43, 10.59, 14.62], [3.49, 7.19, 14.53], [1.96, 11.41, 14.72], [-1.32, 9.48, 16.68], [2.99, 8.65, 16.64], [3.47, 11.15, 16.68], [0.59, 7.83, 16.69], [5.85, 11.98, 16.7], [-1.78, 7.0, 16.7], [1.06, 10.31, 16.7], [4.44, 8.42, 18.73], [4.93, 10.9, 18.75], [2.06, 7.6, 18.74], [2.54, 10.07, 18.74], [3.02, 12.56, 18.76], [0.14, 9.24, 18.76], [0.62, 11.73, 18.76], [3.51, 7.35, 20.8], [4.0, 9.83, 20.81], [4.47, 12.31, 20.82], [1.6, 9.0, 20.81], [2.08, 11.48, 20.82], [-0.79, 8.17, 20.82], [-0.31, 10.66, 20.82], [3.07, 8.76, 22.86], [5.92, 12.07, 22.87], [1.62, 12.88, 22.87], [3.54, 11.24, 22.88], [0.66, 7.93, 22.88], [1.16, 10.4, 22.89], [-1.24, 9.59, 22.89], [4.58, 3.46, 2.11], [6.96, 2.66, 2.11], [6.46, 5.12, 2.12], [2.66, 1.82, 2.12], [0.74, 0.18, 2.13], [5.04, 0.99, 2.13], [8.88, 4.29, 2.13], [5.07, 4.87, 4.19], [5.55, 2.39, 4.18], [1.24, 1.57, 4.18], [7.46, 4.05, 4.19], [3.63, 0.74, 4.18], [3.16, 3.22, 4.19], [9.36, 5.7, 4.18], [5.56, 6.28, 6.26], [6.04, 3.79, 6.26], [6.53, 1.31, 6.25], [1.75, 2.97, 6.25], [3.66, 4.62, 6.26], [4.14, 2.14, 6.25], [7.95, 5.45, 6.25], [4.15, 6.03, 8.34], [6.54, 5.19, 8.33], [7.02, 2.7, 8.32], [8.92, 4.36, 8.3], [2.72, 1.89, 8.32], [4.63, 3.54, 8.33], [5.12, 1.06, 8.31], [1.3, 1.62, 10.36], [5.12, 4.96, 10.4], [9.4, 5.74, 10.34], [7.51, 4.1, 10.38], [7.03, 6.59, 10.4], [3.21, 3.3, 10.42], [5.6, 2.47, 10.38], [5.56, 6.46, 12.44], [6.64, 1.42, 12.36], [3.74, 4.73, 12.47], [6.05, 3.9, 12.48], [1.74, 2.93, 12.46], [7.99, 5.46, 12.46], [4.19, 2.19, 12.49], [7.31, 3.95, 14.58], [4.89, 3.15, 14.61], [7.76, 6.49, 14.62], [2.53, 2.27, 14.63], [2.9, 4.76, 14.66], [6.81, 1.48, 14.7], [5.36, 5.53, 14.61], [2.02, 3.69, 16.7], [6.34, 2.89, 16.69], [6.82, 5.36, 16.66], [3.96, 2.06, 16.7], [9.2, 6.19, 16.7], [1.56, 1.23, 16.73], [4.41, 4.53, 16.69], [7.79, 2.62, 18.75], [8.27, 5.11, 18.74], [5.41, 1.8, 18.75], [5.88, 4.29, 18.74], [6.36, 6.76, 18.73], [3.49, 3.46, 18.76], [3.97, 5.94, 18.74], [6.86, 1.55, 20.81], [7.34, 4.04, 20.81], [7.81, 6.52, 20.81], [4.95, 3.21, 20.82], [5.42, 5.69, 20.81], [2.56, 2.38, 20.82], [3.04, 4.87, 20.81], [6.42, 2.97, 22.86], [9.26, 6.28, 22.87], [4.97, 7.09, 22.86], [6.88, 5.45, 22.88], [4.0, 2.14, 22.88], [4.5, 4.6, 22.88], [2.11, 3.8, 22.89], [7.92, 9.26, 2.1], [10.31, 8.45, 2.11], [9.81, 10.92, 2.12], [6.0, 7.61, 2.12], [4.09, 5.97, 2.13], [8.38, 6.78, 2.13], [12.23, 10.09, 2.14], [8.41, 10.67, 4.18], [8.89, 8.19, 4.18], [4.59, 7.36, 4.18], [10.8, 9.84, 4.18], [6.97, 6.53, 4.19], [6.51, 9.01, 4.18], [12.72, 11.49, 4.2], [8.92, 12.07, 6.25], [9.39, 9.59, 6.24], [9.86, 7.11, 6.24], [5.1, 8.76, 6.23], [7.01, 10.42, 6.24], [7.48, 7.94, 6.24], [11.3, 11.24, 6.25], [7.52, 11.82, 8.31], [9.9, 10.99, 8.32], [10.36, 8.51, 8.3], [12.28, 10.16, 8.34], [6.07, 7.68, 8.32], [7.98, 9.35, 8.31], [8.44, 6.85, 8.31], [4.64, 7.46, 10.39], [8.53, 10.76, 10.39], [12.78, 11.6, 10.45], [10.86, 9.87, 10.37], [10.46, 12.4, 10.42], [6.58, 9.1, 10.39], [8.93, 8.25, 10.36], [9.16, 12.29, 12.47], [9.85, 7.1, 12.36], [7.2, 10.56, 12.44], [9.39, 9.57, 12.47], [5.24, 8.94, 12.44], [11.31, 11.0, 12.51], [7.5, 7.96, 12.48], [10.62, 9.73, 14.61], [8.22, 8.94, 14.61], [11.05, 12.24, 14.6], [5.85, 8.04, 14.59], [6.24, 10.58, 14.61], [10.18, 7.29, 14.68], [8.65, 11.35, 14.6], [5.38, 9.48, 16.67], [9.67, 8.68, 16.7], [10.15, 11.14, 16.67], [7.29, 7.85, 16.68], [12.54, 11.99, 16.66], [4.9, 7.0, 16.65], [7.75, 10.32, 16.68], [11.13, 8.43, 18.77], [11.61, 10.91, 18.74], [8.74, 7.6, 18.76], [9.22, 10.08, 18.75], [9.7, 12.56, 18.75], [6.83, 9.25, 18.74], [7.31, 11.73, 18.76], [10.2, 7.35, 20.81], [10.68, 9.84, 20.81], [11.16, 12.32, 20.81], [8.29, 9.0, 20.82], [8.77, 11.48, 20.82], [5.9, 8.17, 20.81], [6.38, 10.65, 20.82], [9.76, 8.76, 22.86], [12.61, 12.07, 22.86], [8.31, 12.88, 22.87], [10.23, 11.24, 22.88], [7.34, 7.93, 22.88], [7.84, 10.4, 22.89], [5.46, 9.59, 22.89], [2.6, 9.47, 12.54]]}, "run_times": ["search for forms and paths on the learned potential PET-MAD, 28 runs (107 to 274 atoms): 2 to 2,142 s each on 8 vCPUs (AMD EPYC, Intel Xeon).", "search for forms and paths on the learned potential PET-MAD, 2 runs (272 to 274 atoms): 11,101 to 19,872 s each on 16 vCPUs (AMD EPYC, Intel Xeon).", "force constants on the learned potential PET-MAD, from which DFT's optimiser starts, 34 runs (272 to 274 atoms): 93 to 651 s each on 8 vCPUs (AMD EPYC, Intel Xeon).", "r²SCAN relaxations of forms, paths and saddles in the DFT code, 45 runs (272 to 274 atoms): 12 to 349 s each on one H100.", "r²SCAN single point, with a search for lower electronic states, in the DFT code, 20 runs (107 to 274 atoms): 32 to 91 s each on one H100.", "PBEsol stresses of the perfect crystal, for its lattice, in the DFT code (1 atoms): 4 s on 16 vCPUs (AMD EPYC).", "PBEsol single point, with a search for lower electronic states, in the DFT code, 9 runs (272 to 274 atoms): 46 to 59 s each on one H100.", "RPBE stresses of the perfect crystal, for its lattice, in the DFT code (1 atoms): 5 s on 16 vCPUs (AMD EPYC).", "RPBE single point, with a search for lower electronic states, in the DFT code, 9 runs (272 to 274 atoms): 49 to 58 s each on one H100.", "r²SCAN single point, with a search for lower electronic states, in the DFT code, 2 runs (273 to 274 atoms): 1,506 to 2,184 s each on 32 vCPUs (AMD EPYC, AMD EPYC 9755).", "PBEsol single point, with a search for lower electronic states, in the DFT code (273 atoms): 1,102 s on 32 vCPUs (AMD EPYC).", "RPBE single point, with a search for lower electronic states, in the DFT code (273 atoms): 797 s on 32 vCPUs (AMD EPYC).", "r²SCAN relaxations of forms, paths and saddles in the DFT code, 5 runs (107 to 108 atoms): 131 to 845 s each on 8 vCPUs (AMD EPYC, Intel Xeon).", "PBEsol single point, with a search for lower electronic states, in the DFT code, 4 runs (107 to 108 atoms): 364 to 733 s each on 8 vCPUs (AMD EPYC, Intel Xeon).", "RPBE single point, with a search for lower electronic states, in the DFT code, 4 runs (107 to 108 atoms): 389 to 1,819 s each on 8 vCPUs (AMD EPYC, AMD EPYC 9755, Intel Xeon).", "r²SCAN single point, with a search for lower electronic states, in the DFT code (108 atoms): 371 s on 16 vCPUs (AMD EPYC)."]}